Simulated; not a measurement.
{"formula": "Mg2PtCu3", "space_group": "R-3m", "property": "orbital make-up of the electronic states", "method": {"name": "r²SCAN, with Löwdin's projections of the states", "program": "our DFT code", "known_error": "In our tests on 61 crystals, our DFT code and VASP agreed within 0.05 eV on a centre and 1 point on a share nine times in ten, but another choice of orbitals often changes a share by 10 to 60% of itself, and typically moves a centre by 0.1 eV, or by 0.3 for an early metal's d and 0.7 for a metal's p."}, "notes": ["Our DFT code projects the states on free atoms' orbitals, made orthogonal by Löwdin's method, and our own script averages over energy, so counts and shares are approximate.", "A shell's centre is the mean energy of the middle 80% of its filled states, over all its element's atoms, and its marks are the means around their 10% and 90% points. Its count includes its share of the bonds, so a formally empty shell has one too.", "Energies are from the Fermi level, and states are counted down to −12 eV. A shell may have gaps between its marks, so its centre is a mean and needn't be a level. Weight in a distant band can pull a mark far out, and the centre too.", "Densities of states are of both spins, and are converged to about 5%, except beside narrow peaks and in dips. Those at the Fermi level are averaged over about 0.1 eV, so beside a steep edge they take in its tail.", "These states are calculated without spin–orbit coupling, which would split Pt 5d."], "caution": "Some of these results are doubtful; see the notes after them.", "structure": {"cell": {"a": 4.854, "c": 12.926}, "sites": [["Mg", "6c", 0, 0, 0.3736], ["Pt", "3a", 0, 0, 0], ["Cu", "9d", 0.5, 0, 0.5]], "relaxed_in": "r²SCAN", "starting_structure": "a guess, made by putting other elements into another crystal's structure, and relaxing or resizing it with learned potentials"}, "values": {"filled_shells": {"Pt 5d": {"electrons_per_atom": 9.3, "centre_eV": -3.6, "lower_mark_eV": -5.1, "upper_mark_eV": -1.6}, "Cu 3d": {"electrons_per_atom": 9.8, "centre_eV": -3.0, "lower_mark_eV": -4.4, "upper_mark_eV": -1.8}}, "states_at_the_fermi_level_per_eV_per_atom": 0.26, "mean_states_per_eV_per_atom_in_ranges_from_the_fermi_level": {"−1.5 to 0 eV": 0.47, "−0.3 to 0 eV": 0.32, "0 to 0.3 eV": 0.22, "0 to 1.5 eV": 0.31}, "shares_at_the_fermi_level_percent": {"Cu 3d": 15, "Pt 5d": 7, "the rest": 77}, "states_at_the_fermi_level_per_eV_per_atom_of_its_element": {"Pt 5d": 0.11, "Cu 3d": 0.079}}, "ground_state": {"method": "r²SCAN", "program": "our DFT code", "energy_above_hull_meV_per_atom": 0, "magnetic_order": "none"}, "notes_on_the_results": {"notes": ["Within 1.5 eV of the Fermi level the density of states, per eV and atom and averaged over about 0.1 eV, is highest (0.71) at −1.30 eV. Within 1.5 eV of the Fermi level it is lowest (0.22) at +0.15 eV.", "The rest of the states lies in shells that aren't named, such as most elements' outer s, or in no orbital, as between the atoms. At the Fermi level it is so large that the named shells are a poor description. Most metals' empty p shells aren't projected on, so their neighbours' counts and shares take in part of that weight."]}, "run_times": {"this_property": ["Our DFT code, r²SCAN single point with density of states (6 atoms, 9×9×9 k-mesh, 17×17×17 k-mesh for the density of states): 17 s on 16 vCPUs (AMD EPYC)."]}}